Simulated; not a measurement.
{"subject": "a clean grain boundary", "material": "Si (diamond)", "boundary": "Σ3 (110)/(114)[1-10] asymmetric tilt boundary", "method": "Plane-wave PAW DFT in our DFT code, at 0 K, without vibrations or spin–orbit coupling. The cell is a periodic bicrystal of 196 atoms, with two equivalent boundaries about 16 Å apart. r²SCAN relaxed its atoms (to 0.01 eV/Å, from a shaken start in place of the program's test for saddles) and its third vector, with the other two held at r²SCAN's bulk lattice. The boundary's energy is the bicrystal's excess over the perfect crystal, on the same k-points in the plane. The work of separation is the energy to part one boundary into two faces in the same repeat, so it has no plastic work and no larger reconstruction. The faces are as the cut leaves them, and may keep part of the boundary. r²SCAN relaxed the faces on a coarser mesh, and their energy is on the bicrystal's. The values in HSE06 and PBEsol are single points on r²SCAN's structures, scaled evenly to each method's own bulk volume. The bicrystal's mesh has 3 k-points, a Gaussian smearing of 0.01 eV is extrapolated to none, and the smooth cutoff's middle is 450 eV in r²SCAN, 300 eV in HSE06 and 450 eV in PBEsol. The search for lower electronic states was on for these energies.", "search": "Potentials only proposed the structures. 2,763 trials, many with annealing, varied the grains' slide and the boundary's number of atoms, in repeats of up to 2 coincidence cells. Most ran on Tersoff's and Kumagai's potentials for silicon, scaled to this lattice, and the learned potential PET-MAD ranked the best. The first two searches, which were independent, ended on the same energy. r²SCAN relaxed 3 candidates, and this is the lowest that ended soundly, or the simplest within 0.003 J/m² plus 0.7% of it. The cut is the weakest that the potential found among 123 flat and wavy ones, with the two weakest compared in r²SCAN.", "lab_check": "Our energies of semiconductors' boundaries have no lab check, as we found no usable measurement in Si or Ge.", "our_tests": "These are of samples from all our crystals. Of 62 boundaries searched again, about three times as long and from other seeds, 4 fell by 3 to 5% in energy and no other by over 1%. In 30, grains 1.7 times as thick changed the energy by 1.3% on average (at most 6.5%), and the excess volume by 0.03 Å (10% of its mean). Relaxing 13 again, with no symmetry and the program's own tolerances and test for saddles, left 12 within 0.5%, while one grain of the other transformed. On six, VASP's r²SCAN was within 3% of our DFT code's in the work of separation, and in the energy within 4%, or 0.003 J/m² for a twin of 0.02.", "doubts": ["Its work of separation is an upper bound, as a larger repeat or a further search may find a weaker cut.", "Some of these results are doubtful; see the notes after them."], "geometry": {"disorientation_deg": 60.0, "lower_grain's_directions": {"x": "[1-10]", "y": "[00-1]"}, "r²SCAN_lattice_constants_A": [5.444, 5.444, 5.444], "in_series": ["the misorientation of the (111) twin, on other planes through [1-10], at 35.3° (the plane's inclination to (111))"]}, "boundary_energy_J_m2": {"r²SCAN": 0.455, "HSE06": 0.464, "PBEsol": 0.359}, "work_of_separation_J_m2": {"r²SCAN": 2.7, "HSE06": 2.68, "PBEsol": 2.52}, "agreement": "The methods agree on the sign of the boundary's energy, and span 23% of r²SCAN's value. The methods agree on the sign of the work of separation, and span 7% of r²SCAN's value.", "r²SCAN_plain_faces": {"about": "r²SCAN relaxed the perfect crystal's slab, 14 Å thick or more and in its smallest repeat, at the flat cut on this plane that the potential found weakest. Where the grains' planes differ, it's the mean of their two slabs. They weren't rebuilt, and here lie well above the faces that the boundary's own cut leaves. The work to those faces is the work of that cleaving less the boundary's energy.", "work_of_cleaving_the_perfect_crystal_J_m2": 3.55, "work_of_separation_to_those_faces_J_m2": 3.09}, "r²SCAN_form": {"about": "A bond joins atoms within 2.95 Å. An atom is disturbed if its nearest shells, of twelve or more atoms, lie, as a root mean square, over a tenth of the shortest bond from their places in either grain. A hole's radius is the distance from its middle to the nearest nucleus. Counts are for one boundary.", "excess_volume_A3_per_A2": 0.05, "repeat_in_coincidence_cells": 2, "repeat's_area_A2": 125.8, "the_boundary's_plane_is": "no mirror or glide plane", "disturbed_atoms_per_nm2": 31.8, "net_bonds_missing_per_nm2": -2.4, "bonds_cut_in_separation_per_nm2": 11.1, "shortest_distances_A": {"bicrystal": {"Si–Si": 2.3}, "bulk": {"Si–Si": 2.36}}, "roomiest_hole's_radius_A": {"bicrystal": 2.94, "bulk": 2.36}}, "r²SCAN_sites": {"about": "The 12 most disturbed of the boundary's unlike sites, and then the bulk's.", "columns": ["element", "height_over_the_boundary_A", "in_each_repeat", "bonds", "shortest_bond_A", "mean_bond_A", "voronoi_volume_A3"], "rows": [["Si", 2.53, 2, 4, 2.38, 2.41, 22.3], ["Si", 0.63, 1, 4, 2.38, 2.38, 21.3], ["Si", 0.52, 1, 4, 2.35, 2.37, 20.2], ["Si", -1.25, 1, 4, 2.31, 2.34, 20.0], ["Si", -1.27, 1, 4, 2.3, 2.33, 20.0], ["Si", -3.3, 1, 4, 2.35, 2.36, 20.4], ["Si", -3.28, 1, 4, 2.36, 2.37, 20.6], ["Si", 0.63, 2, 4, 2.33, 2.35, 20.1], ["Si", -1.35, 2, 4, 2.35, 2.37, 20.5], ["Si", 2.54, 1, 4, 2.35, 2.36, 20.4], ["Si", 2.5, 1, 4, 2.34, 2.36, 20.2], ["Si", -1.85, 1, 5, 2.3, 2.5, 19.8], ["Si", "bulk", null, 4, 2.36, 2.36, 20.2]]}, "band_edges_eV": "None are given. The boundary has a row of atoms with five bonds, whose band may cross the Fermi level between the sampled k-points.", "r²SCAN_other_forms": [{"repeat_in_coincidence_cells": 2, "boundary_energy_J_m2": 0.487, "excess_volume_A3_per_A2": 0.09}, {"repeat_in_coincidence_cells": 2, "boundary_energy_J_m2": 0.504, "excess_volume_A3_per_A2": 0.18}], "r²SCAN_structure": {"about": "The relaxed bicrystal, in Cartesian Å. One boundary lies at z = 15.77, and the other at about 1.", "cell": [[7.699, 0.0, 0.0], [3.85, 16.333, 0.0], [-1.926, -4.426, 31.536]], "atoms": ["Si 8.67 7.88 0.19", "Si 4.80 7.88 0.19", "Si 6.74 14.09 0.76", "Si 0.97 1.88 0.77", "Si 4.81 1.88 0.77", "Si 8.71 12.77 0.81", "Si 4.76 12.77 0.81", "Si 10.59 14.21 0.87", "Si 4.81 4.13 1.38", "Si 0.97 4.13 1.38", "Si 6.74 8.25 1.47", "Si 2.89 8.24 1.49", "Si 6.74 4.47 2.65", "Si 2.89 4.47 2.67", "Si 6.74 15.49 2.72", "Si 0.98 0.56 2.75", "Si 4.79 0.56 2.75", "Si 10.59 15.57 2.79", "Si 8.67 11.50 2.80", "Si 4.80 11.50 2.80", "Si 6.74 10.17 2.87", "Si 2.89 10.16 2.89", "Si 6.74 6.71 3.24", "Si 2.89 6.70 3.25", "Si 8.66 7.44 4.66", "Si 4.81 7.44 4.66", "Si 6.74 3.27 4.68", "Si 0.97 1.92 4.69", "Si 4.80 1.92 4.70", "Si 2.89 3.28 4.70", "Si 6.74 14.22 4.71", "Si 10.59 14.23 4.73", "Si 8.66 12.87 4.73", "Si 4.81 12.87 4.73", "Si 6.74 9.01 4.92", "Si 2.89 9.00 4.93", "Si 6.74 4.73 6.56", "Si 2.89 4.74 6.57", "Si 8.66 6.11 6.58", "Si 4.82 6.11 6.59", "Si 0.96 0.59 6.63", "Si 4.81 0.59 6.64", "Si 2.89 -0.75 6.65", "Si 6.74 -0.75 6.66", "Si 8.66 11.65 6.75", "Si 4.81 11.65 6.75", "Si 6.74 10.32 6.83", "Si 2.89 10.32 6.83", "Si 6.74 3.35 8.48", "Si 2.89 3.35 8.49", "Si 8.66 7.48 8.51", "Si 4.81 7.48 8.51", "Si 0.96 2.01 8.51", "Si 4.81 2.01 8.52", "Si 6.74 14.33 8.64", "Si 10.59 14.33 8.65", "Si 6.74 8.85 8.65", "Si 2.89 8.85 8.66", "Si 8.66 12.98 8.68", "Si 4.81 12.98 8.68", "Si 8.66 6.01 10.33", "Si 4.81 6.01 10.34", "Si 6.74 4.68 10.42", "Si 2.89 4.68 10.42", "Si 0.96 0.75 10.51", "Si 4.81 0.75 10.52", "Si 2.89 -0.59 10.53", "Si 6.74 -0.59 10.53", "Si 2.89 10.22 10.58", "Si 6.73 10.23 10.58", "Si 8.66 11.59 10.59", "Si 4.81 11.60 10.60", "Si 8.66 7.33 12.23", "Si 4.81 7.32 12.25", "Si 6.74 3.46 12.44", "Si 2.89 3.46 12.44", "Si 0.96 2.10 12.44", "Si 4.81 2.11 12.46", "Si 8.66 13.05 12.47", "Si 6.75 14.42 12.47", "Si 10.58 14.42 12.47", "Si 4.81 13.07 12.49", "Si 6.73 8.89 12.51", "Si 2.89 8.89 12.51", "Si 8.66 9.63 13.92", "Si 4.81 9.63 13.93", "Si 8.66 6.18 14.27", "Si 4.81 6.16 14.29", "Si 6.74 4.83 14.37", "Si 2.88 4.83 14.37", "Si 0.96 0.76 14.37", "Si 2.91 -0.56 14.42", "Si 6.72 -0.56 14.42", "Si 4.81 0.84 14.45", "Si 8.66 11.86 14.50", "Si 4.81 11.86 14.51", "Si 8.66 8.09 15.67", "Si 4.81 8.08 15.69", "Si 2.88 12.20 15.79", "Si 6.74 12.20 15.79", "Si 0.96 2.12 16.29", "Si 6.79 3.56 16.35", "Si 2.83 3.56 16.35", "Si 2.89 -1.88 16.40", "Si 6.73 -1.88 16.40", "Si 4.81 2.24 16.40", "Si 2.88 8.45 16.98", "Si 6.75 8.45 16.98", "Si 2.88 10.73 17.63", "Si 6.74 10.73 17.63", "Si 0.96 -1.47 17.66", "Si 4.81 -1.44 17.68", "Si 0.96 0.79 18.27", "Si 7.43 4.79 18.30", "Si 2.20 4.79 18.30", "Si 4.81 0.82 18.31", "Si 6.79 7.03 18.85", "Si 2.83 7.03 18.85", "Si 4.81 11.18 18.90", "Si 8.66 11.19 18.92", "Si 4.81 13.45 19.55", "Si 8.66 13.47 19.56", "Si 6.75 1.23 19.57", "Si 2.87 1.23 19.57", "Si 4.81 7.45 20.10", "Si 2.82 3.49 20.19", "Si 6.81 3.49 20.19", "Si 8.66 7.57 20.19", "Si 4.81 9.75 20.76", "Si 2.88 -2.43 20.83", "Si -0.96 -2.43 20.83", "Si 8.66 9.83 20.85", "Si 4.81 3.95 21.39", "Si 2.88 -0.16 21.47", "Si 6.74 -0.16 21.47", "Si 0.96 3.90 21.57", "Si 4.81 6.18 22.09", "Si 6.70 10.25 22.09", "Si 2.92 10.25 22.09", "Si 0.96 6.19 22.12", "Si 4.81 0.29 22.74", "Si 6.72 12.52 22.74", "Si 2.90 12.52 22.74", "Si 0.96 0.29 22.77", "Si 4.81 2.57 23.33", "Si 6.73 6.64 23.39", "Si 2.90 6.64 23.39", "Si 0.96 2.54 23.46", "Si 4.81 -3.36 24.01", "Si 6.71 8.90 24.03", "Si 2.91 8.90 24.03", "Si 0.96 -3.34 24.05", "Si 4.81 -1.08 24.66", "Si 6.71 3.00 24.67", "Si 2.91 3.00 24.67", "Si 0.96 -1.07 24.69", "Si 8.66 9.37 25.25", "Si 6.73 5.27 25.31", "Si 2.90 5.27 25.31", "Si 4.81 9.34 25.37", "Si 8.66 11.62 25.94", "Si 6.72 -0.62 25.96", "Si 2.90 -0.62 25.96", "Si 4.81 11.62 25.96", "Si 0.96 5.71 26.58", "Si 6.70 1.66 26.61", "Si 2.92 1.66 26.61", "Si 4.81 5.72 26.61", "Si 8.66 8.00 27.14", "Si 2.88 12.07 27.23", "Si 6.74 12.07 27.23", "Si 4.81 7.96 27.32", "Si 0.96 2.08 27.85", "Si -0.97 -2.00 27.87", "Si 2.89 -2.00 27.87", "Si 4.81 2.16 27.94", "Si 0.96 4.34 28.51", "Si 6.81 8.42 28.51", "Si 2.82 8.42 28.51", "Si 4.81 4.46 28.60", "Si 2.87 10.68 29.13", "Si 6.75 10.68 29.13", "Si 0.96 -1.56 29.15", "Si 4.81 -1.54 29.15", "Si 0.96 0.71 29.78", "Si 4.81 0.73 29.81", "Si 6.79 4.88 29.85", "Si 2.83 4.88 29.85", "Si 4.81 11.09 30.39", "Si 7.43 7.11 30.40", "Si 2.20 7.11 30.40", "Si 8.66 11.12 30.43", "Si 0.96 -2.99 31.03", "Si 4.81 -2.96 31.04", "Si 2.88 1.18 31.07", "Si 6.74 1.18 31.07"]}, "notes_on_the_results": {"doubts": ["On average its cut runs about 2 Å to one side of the boundary's plane, so one face may keep most or all of the boundary.", "The grains are distorted even in their middles (an atom's neighbours lie up to 0.16 Å from their places), so the two boundaries interact. ", "Its other forms may differ from it only in their grains' thickness.", "In r²SCAN, HSE06 and PBEsol the cleaved cell is spin-polarised."]}, "run_times": ["search for the boundary's low forms, on Tersoff's potential for silicon (in LAMMPS) and the learned potential PET-MAD, 2 runs: 1,039 to 1,342 s each on 16 vCPUs (AMD EPYC).", "search for the boundary's low forms, on Kumagai's potential for silicon (in LAMMPS) and the learned potential PET-MAD, 2 runs: 1,092 to 1,344 s each on 16 vCPUs (AMD EPYC).", "r²SCAN relaxation of the bulk, in our DFT code (2 atoms): 4 s on 16 vCPUs (AMD EPYC).", "r²SCAN relaxation of one form of the boundary, with single points of it and of the perfect crystal, in our DFT code, 3 runs (194 to 196 atoms): 106 to 171 s each on 16 vCPUs (AMD EPYC 9755, Intel Xeon).", "r²SCAN single points of the bicrystal and the perfect crystal, in our DFT code, 3 runs (194 to 196 atoms): 94 to 209 s each on 32 vCPUs (AMD EPYC, AMD EPYC 9755).", "search for the weakest cut, on the learned potential PET-MAD (196 atoms): 324 s on 16 vCPUs (AMD EPYC).", "r²SCAN relaxation and single point of the cleaved cell, in our DFT code, 2 runs (196 atoms): 1,461 to 1,732 s each on 32 vCPUs (Intel Xeon).", "HSE06 relaxation of the bulk, in our DFT code (2 atoms): 17 s on 16 vCPUs (AMD EPYC).", "HSE06 single points of the bicrystal and the perfect crystal, in our DFT code (196 atoms): 59 s on one H100.", "HSE06 single point of the cleaved cell, in our DFT code (196 atoms): 131 s on one H100.", "PBEsol relaxation of the bulk, in our DFT code (2 atoms): 4 s on 16 vCPUs (AMD EPYC).", "PBEsol single points of the bicrystal and the perfect crystal, in our DFT code (196 atoms): 161 s on 16 vCPUs (Intel Xeon).", "PBEsol single point of the cleaved cell, in our DFT code (196 atoms): 830 s on 32 vCPUs (AMD EPYC 9755).", "search for the perfect crystal's weakest flat cut, on the learned potential PET-MAD (16 atoms): 23 s on 8 vCPUs (AMD EPYC).", "r²SCAN relaxation and single point of the cleaved cell, in our DFT code (16 atoms): 136 s on 8 vCPUs (Intel Xeon).", "r²SCAN relaxation and single point of the cleaved cell, in our DFT code (44 atoms): 186 s on 16 vCPUs (AMD EPYC)."]}